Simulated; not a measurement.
{"title": "Ordered monolayers of R–C≡CH (R = 1H,1H,2H,2H-perfluorodecyl) on bare Cu(100)", "method": "Plane-wave PAW DFT in VASP 6.6.1, at 0 K with no vibrations. rev-vdW-DF2 relaxed the structures, and r²SCAN+rVV10, optB88-vdW and BEEF-vdW are single points on those. The three vdW-DFs use VASP's recommended PAW datasets at 500 eV, and r²SCAN+rVV10 harder ones at 600 eV. The single points have real-space projectors, a dipole correction and on a metal a finer mesh of k-points than the relaxations. Smearing is Gaussian, of 0.15 eV on a metal and otherwise 0.03, and energies are extrapolated to none. At each density, rigid molecules with extended chains were packed from random starts, the learned potential PET-MAD-S with D3 relaxed and varied the best of those, and DFT relaxed the lowest few. The free molecule is the lowest of up to four conformers, with its chain extended.", "known_errors": "This kind of calculation missed our marks against measured monolayers, each of which was compared at its measured density, or else at the one with the lowest energy per molecule. For 33 layers the change of work function was off by 0.5 to 0.6 eV (69 to 87%, by the functional), mostly too negative, which is about as poor as guessing one value. Only 8 of those were measured from a clean face, and there rev-vdW-DF2 was off by 0.4 eV (56%). The tilts of 22 were off by 23° (109%), mostly too large. The thicknesses of 13 were off by 18%, and the densities of 18 by 19%, both mostly too small. The energies are unchecked. A second, harder search of 55 random layers found a packing over 0.1 eV lower for 3 of them, by up to 0.3 eV (16%). It moved their changes of work function, which depend strongly on the packing, by about 0.14 eV (12%) on average, and by up to 1.6 eV. Finer k-points moved 16 layers' energies by at most 0.02 eV (0.3% on average). The layer is a perfect crystal with at most three molecules in its cell, on a flat face. So small a cell can space the heads unevenly, which overstates a layer's crowding. A real layer has disordered chains, domains and pinholes, and may rebuild the face, as thiolates do on Cu, Ag and Au by binding adatoms. The search started from the stated form of the head, with acidic protons free to move, so another form may be lower. No barrier to forming the layer, or to its falling apart, was calculated. The energies leave out the entropy that a gas loses on binding, and any solvent, so they don't by themselves say which density forms. ", "face": {"name": "bare Cu(100)", "made": "The slab was cut from the bulk crystal, with 4 atomic layers. The lowest 2 are held at the bulk's places. It keeps the lattice constants of r²SCAN+rVV10, and was relaxed again in each layer's own cell."}, "molecule": {"formula": "C₁₂H₅F₁₇", "smiles": "C#CCCC(F)(F)C(F)(F)C(F)(F)C(F)(F)C(F)(F)C(F)(F)C(F)(F)C(F)(F)F", "R": "1H,1H,2H,2H-perfluorodecyl"}, "equation": "R–C≡CH → RCC* + ½ H₂", "notation": "* marks what is on the face, and a negative energy is downhill from the clean face and the gas. A tilt is from the face's normal, and the thickness runs from the clean face's highest atom to each molecule's highest, both other than H, and is averaged over the cell's molecules. The change of work function is that of the vacuum level over the face, against that under the slab.", "layers": [{"molecules_per_nm²": 3.16, "area_per_molecule_Å²": 31.7, "molecules_in_the_cell": 1, "k_points": "7×7", "energy_of_the_equation_per_molecule_eV": {"rev-vdW-DF2": -1.73, "r²SCAN+rVV10": -2.31, "optB88-vdW": -2.15, "BEEF-vdW": -1.38}, "energy_per_area_in_rev-vdW-DF2_eV_per_nm²": -5.5, "change_of_work_function_eV": {"rev-vdW-DF2": 0.1, "BEEF-vdW": 0.22}, "work_function_of_the_clean_slab_eV": {"rev-vdW-DF2": 4.81, "r²SCAN+rVV10": 4.66, "optB88-vdW": 4.85, "BEEF-vdW": 4.73}, "tilt_of_each_tail_degrees": [43], "thickness_Å": 12.3, "gauche_bonds_within_the_cell's_tails": 0, "each_molecule's_bonds_to_the_face_Å": ["C–Cu 2.01, C–Cu 2.02, C–Cu 2.15, C–Cu 2.20, C–Cu 2.20, C–Cu 2.21"], "packings_relaxed_with_the_potential": 60, "DFT's_other_packings_above_it_eV_per_molecule": [0.0, 0.05]}, {"molecules_per_nm²": 2.63, "area_per_molecule_Å²": 38.0, "molecules_in_the_cell": 1, "k_points": "8×6", "energy_of_the_equation_per_molecule_eV": {"rev-vdW-DF2": -1.77, "r²SCAN+rVV10": -2.3, "optB88-vdW": -2.15, "BEEF-vdW": -1.44}, "energy_per_area_in_rev-vdW-DF2_eV_per_nm²": -4.7, "change_of_work_function_eV": {"rev-vdW-DF2": 0.16, "r²SCAN+rVV10": 0.14, "BEEF-vdW": 0.26}, "work_function_of_the_clean_slab_eV": {"rev-vdW-DF2": 4.81, "r²SCAN+rVV10": 4.66, "optB88-vdW": 4.83, "BEEF-vdW": 4.73}, "tilt_of_each_tail_degrees": [52], "thickness_Å": 11.2, "gauche_bonds_within_the_cell's_tails": 0, "each_molecule's_bonds_to_the_face_Å": ["C–Cu 1.99, C–Cu 2.01, C–Cu 2.17, C–Cu 2.18, C–Cu 2.19, C–Cu 2.21"], "packings_relaxed_with_the_potential": 77, "DFT's_other_packings_above_it_eV_per_molecule": [0.07, 0.29]}, {"molecules_per_nm²": 2.25, "area_per_molecule_Å²": 44.4, "molecules_in_the_cell": 1, "k_points": "5×7", "energy_of_the_equation_per_molecule_eV": {"rev-vdW-DF2": -1.69, "r²SCAN+rVV10": -2.23, "optB88-vdW": -2.04, "BEEF-vdW": -1.33}, "energy_per_area_in_rev-vdW-DF2_eV_per_nm²": -3.8, "change_of_work_function_eV": {"rev-vdW-DF2": -0.28, "r²SCAN+rVV10": -0.3, "BEEF-vdW": -0.19}, "work_function_of_the_clean_slab_eV": {"rev-vdW-DF2": 4.81, "r²SCAN+rVV10": 4.65, "optB88-vdW": 4.85, "BEEF-vdW": 4.73}, "tilt_of_each_tail_degrees": [58], "thickness_Å": 9.8, "gauche_bonds_within_the_cell's_tails": 0, "each_molecule's_bonds_to_the_face_Å": ["C–Cu 2.01, C–Cu 2.02, C–Cu 2.17, C–Cu 2.19, C–Cu 2.21, C–Cu 2.25"], "packings_relaxed_with_the_potential": 62, "DFT's_other_packings_above_it_eV_per_molecule": [0.02, 0.13]}], "between_the_densities": {"molecules_per_nm²_with_the_lowest_energy_per_molecule": {"rev-vdW-DF2": 2.63, "r²SCAN+rVV10": 3.16, "optB88-vdW": 3.16, "BEEF-vdW": 2.63}, "one_density_is_within_0.05_eV_of_the_lowest_in_every_method": true, "energy_of_each_added_molecule_eV": {"from 2.25 to 2.63 per nm²": {"rev-vdW-DF2": -2.3, "r²SCAN+rVV10": -2.8, "optB88-vdW": -2.8, "BEEF-vdW": -2.1}, "from 2.63 to 3.16 per nm²": {"rev-vdW-DF2": -1.5, "r²SCAN+rVV10": -2.3, "optB88-vdW": -2.2, "BEEF-vdW": -1.1}}, "note": "An added molecule's energy is a small difference between two layers, which magnifies their errors several times."}, "structure_of_one_layer": {"molecules_per_nm²": 3.16, "cell_Å": [[-5.035, 2.518, 0.0], [-2.518, -5.035, 0.0], [0.0, 0.0, 42.0]], "atoms_Å": ["Cu -3.78 -1.26 1.00 held", "Cu -2.52 0.00 2.78 held", "Cu -3.75 -3.78 4.64", "Cu -2.55 -2.48 6.48", "Cu -3.78 1.26 1.00 held", "Cu -5.04 -2.52 2.78 held", "Cu -3.79 -1.24 4.61", "Cu -2.51 -0.01 6.45", "Cu -1.26 -1.26 1.00 held", "Cu 0.00 0.00 2.78 held", "Cu -6.32 -1.26 4.64", "Cu -5.03 -0.04 6.43", "Cu -3.78 -3.78 1.00 held", "Cu -2.52 -2.52 2.78 held", "Cu -1.25 -1.26 4.56", "Cu 0.04 0.05 6.49", "Cu -6.29 -1.26 1.00 held", "Cu -5.04 0.00 2.78 held", "Cu -3.77 1.24 4.63", "Cu -5.03 -2.54 6.37", "C -3.89 -6.29 7.56", "C -2.77 -6.27 8.19", "C -1.91 -6.42 9.38", "C -1.96 -7.87 9.88", "C -1.05 -8.06 11.08", "F 0.27 -7.80 10.73", "F -1.38 -7.17 12.07", "C -1.10 -9.51 11.66", "F -0.61 -10.36 10.70", "F -2.42 -9.81 11.88", "C -0.30 -9.74 12.99", "F 1.02 -9.53 12.72", "F -0.71 -8.82 13.91", "C -0.46 -11.17 13.63", "F -1.77 -11.37 13.92", "F -0.06 -12.09 12.71", "C 0.38 -11.37 14.95", "F 0.07 -10.38 15.83", "F 1.71 -11.28 14.62", "C 0.16 -12.75 15.66", "F -1.16 -12.86 16.02", "F 0.46 -13.75 14.78", "C 1.02 -12.96 16.95", "F 2.34 -12.90 16.63", "F 0.73 -11.97 17.85", "C 0.79 -14.32 17.69", "F -0.48 -14.42 18.14", "F 1.05 -15.37 16.87", "F 1.63 -14.38 18.74", "H -2.28 -5.73 10.17", "H -0.87 -6.14 9.14", "H -2.99 -8.14 10.17", "H -1.63 -8.56 9.08"]}, "run_times": ["rev-vdW-DF2 relaxation of a molecule in VASP, with the learned potential PET-MAD-S choosing the steps (34 atoms): 715 s on 32 vCPUs (AMD EPYC).", "single points of a molecule in VASP, in rev-vdW-DF2, optB88-vdW, BEEF-vdW (34 atoms): 3,075 s on 32 vCPUs (AMD EPYC).", "single points of a molecule in VASP, in r²SCAN+rVV10 (34 atoms): 609 s on 32 vCPUs (AMD EPYC).", "single points of a molecule in VASP, in rev-vdW-DF2, optB88-vdW (34 atoms): 1,267 s on 32 vCPUs (AMD EPYC).", "rev-vdW-DF2 relaxation of a molecule in VASP, with the learned potential PET-MAD-S choosing the steps (2 atoms): 160 s on 8 vCPUs (AMD EPYC).", "single points of a molecule in VASP, in rev-vdW-DF2, optB88-vdW, BEEF-vdW (2 atoms): 206 s on 8 vCPUs (AMD EPYC).", "single points of a molecule in VASP, in r²SCAN+rVV10 (2 atoms): 183 s on 8 vCPUs (AMD EPYC).", "search over packings with the learned potential PET-MAD-S and D3, 3 runs (53 to 61 atoms): 281 to 455 s each on 16 vCPUs (AMD EPYC).", "rev-vdW-DF2 relaxation in VASP, with the learned potential PET-MAD-S choosing the steps, 9 runs (53 to 61 atoms): 1,711 to 4,588 s each on 32 vCPUs (AMD EPYC, Intel Xeon).", "rev-vdW-DF2 relaxation in VASP, with the learned potential PET-MAD-S choosing the steps, 7 runs (20 to 28 atoms): 629 to 1,261 s each on 16 vCPUs (AMD EPYC).", "single points in VASP, in rev-vdW-DF2, optB88-vdW, BEEF-vdW, 4 runs (53 to 61 atoms): 1,702 to 3,604 s each on 32 vCPUs (AMD EPYC, Intel Xeon).", "single points in VASP, in r²SCAN+rVV10, 6 runs (20 to 61 atoms): 1,141 to 3,642 s each on 32 vCPUs (AMD EPYC, Intel Xeon).", "single points in VASP, in rev-vdW-DF2, with spin, 3 runs (53 to 61 atoms): 659 to 982 s each on 32 vCPUs (AMD EPYC).", "single points in VASP, in rev-vdW-DF2, optB88-vdW, BEEF-vdW, 4 runs (20 to 28 atoms): 1,850 to 3,176 s each on 16 vCPUs (AMD EPYC, Intel Xeon)."]}